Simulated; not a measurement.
{"series": "Pairs of Ca on a site of Y with a defect on a site of O in bixbyite Y2O3, at the charge +1", "what_changes": "the partner", "about": "These values are gathered from the members' own records, and the series may have further members that aren't given here. A pair of members is compared in the methods that have both. The methods disagree on it if two put it in opposite orders, each by more than any stated margin, and it's otherwise too close to tell if one is within that margin. Signs are counted likewise. A percentage is null where the mean size is within the margin. Agreement between methods doesn't show that they're right.", "quantities": [{"quantity": "the relaxation volume with the Fermi level tied to the conduction band's edge, in Å³", "methods_and_checks": ["Plane-wave PAW DFT, from supercells' stresses, with each method on its own lattice. Against measurements, and as a share of their mean size, HSE06 missed the volumes of 12 dopants in Si, Ge, GaAs and diamond by 20% on average, the pressure shifts of 16 levels in Si, Ge, GaAs and InP by 19%, and the traceless dipoles of 6 defects in Si and diamond by 26%, with every clear sign right. Most of those levels' shifts are largely the band's own. No other host was checked, and so no oxide or nitride."], "members": [{"member": "F on a site of O", "HSE06": 8.9, "DD-r²SCAN": 8.6, "HSEsol": 8.0}, {"member": "N on a site of O", "HSE06": 9.1, "DD-r²SCAN": 8.6, "r²SCAN": 8.4}, {"member": "a vacancy of O", "HSE06": 8.4, "DD-r²SCAN": 8.1, "r²SCAN": 7.8}], "agreement": {"margin": 0.7, "all methods": {"on_each_member's_sign": {"agree": 3, "disagree": 0}, "on_each_pair's_order": {"agree": 0, "disagree": 0, "too_close_to_tell": 3}}, "DD-r²SCAN against HSE06": {"on_each_member's_sign": {"agree": 3, "disagree": 0}, "on_each_pair's_order": {"agree": 0, "disagree": 0, "too_close_to_tell": 3}, "mean_difference": -0.367, "mean_absolute_difference_as_percent_of_the_mean_size": 4.2, "mean_absolute_difference_in_changes_between_members_as_percent_of_their_mean_size": null}, "r²SCAN against HSE06": {"on_each_member's_sign": {"agree": 2, "disagree": 0}, "on_each_pair's_order": {"agree": 0, "disagree": 0, "too_close_to_tell": 1}, "mean_difference": -0.65, "mean_absolute_difference_as_percent_of_the_mean_size": 7.4, "mean_absolute_difference_in_changes_between_members_as_percent_of_their_mean_size": null}}}]}